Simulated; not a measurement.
{"series": "Adsorption of ethyl compounds, EtX, on β-Si₃N₄(0001) with 6.0 OH and 6.0 NH per nm²", "what_changes": "the head group X", "about": "These values are gathered from the members' own records, and the series may have further members that aren't given here. A pair of members is compared in the methods that have both. The methods disagree on it if two put it in opposite orders, each by more than any stated margin, and it's otherwise too close to tell if one is within that margin. Signs are counted likewise. A percentage is null where the mean size is within the margin. Agreement between methods doesn't show that they're right.", "quantities": [{"quantity": "adsorption energy, in eV", "methods_and_checks": ["Plane-wave PAW DFT, with one adsorbate in a periodic slab's cell. A learned potential proposed the poses, r²SCAN+rVV10 relaxed the best, and the other functionals took its lowest structure, which they relaxed again on metals and left as it was elsewhere, so another form may be lower in them. Each value is for the lowest structure found in which the adsorbate stays whole, counted from the clean slab and the free adsorbate, and is negative for binding. A member that reacted in every start, or in effect in its lowest structure, is missing. Reactions weren't searched for and no barrier was calculated, so a member with no remark on a lower product may be only metastable too. Members can also differ in their cell, as each one's coverage shows, and unlike surfaces in their slab's thickness and in how fully they're ended."], "members": [{"member": "C2H6", "note": "0.7 per nm²; no bond to the surface; counted from a metastable form of the clean slab; its class is unchecked against measurements", "r²SCAN+rVV10": -0.27, "rev-vdW-DF2": -0.21, "RPBE-D3": -0.25, "HSE06-D3": -0.26, "ωB97M-V": -0.29}, {"member": "EtOH", "note": "0.7 per nm²; hydrogen-bonded; counted from a metastable form of the clean slab; its class is unchecked against measurements", "r²SCAN+rVV10": -0.79, "rev-vdW-DF2": -0.73, "RPBE-D3": -0.66, "HSE06-D3": -0.75, "ωB97M-V": -0.76}, {"member": "EtSH", "note": "0.7 per nm²; hydrogen-bonded; counted from a metastable form of the clean slab; its class is unchecked against measurements", "r²SCAN+rVV10": -0.54, "rev-vdW-DF2": -0.46, "RPBE-D3": -0.48, "HSE06-D3": -0.55, "ωB97M-V": -0.56}], "agreement": {"margin": 0.05, "all methods": {"on_each_member's_sign": {"agree": 3, "disagree": 0}, "on_each_pair's_order": {"agree": 3, "disagree": 0}}, "rev-vdW-DF2 against r²SCAN+rVV10": {"on_each_member's_sign": {"agree": 3, "disagree": 0}, "on_each_pair's_order": {"agree": 3, "disagree": 0}, "mean_difference": 0.0667, "mean_absolute_difference_as_percent_of_the_mean_size": 12.5, "mean_absolute_difference_in_changes_between_members_as_percent_of_their_mean_size": 3.8}, "RPBE-D3 against r²SCAN+rVV10": {"on_each_member's_sign": {"agree": 3, "disagree": 0}, "on_each_pair's_order": {"agree": 3, "disagree": 0}, "mean_difference": 0.07, "mean_absolute_difference_as_percent_of_the_mean_size": 13.1, "mean_absolute_difference_in_changes_between_members_as_percent_of_their_mean_size": 21.2}, "HSE06-D3 against r²SCAN+rVV10": {"on_each_member's_sign": {"agree": 3, "disagree": 0}, "on_each_pair's_order": {"agree": 3, "disagree": 0}, "mean_difference": 0.0133, "mean_absolute_difference_as_percent_of_the_mean_size": 3.8, "mean_absolute_difference_in_changes_between_members_as_percent_of_their_mean_size": 9.6}, "ωB97M-V against r²SCAN+rVV10": {"on_each_member's_sign": {"agree": 3, "disagree": 0}, "on_each_pair's_order": {"agree": 3, "disagree": 0}, "mean_difference": -0.00333, "mean_absolute_difference_as_percent_of_the_mean_size": 4.4, "mean_absolute_difference_in_changes_between_members_as_percent_of_their_mean_size": 9.6}}}]}